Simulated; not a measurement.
{"formula": "Y3BiO7", "space_group": "P-1", "property": "lattice thermal conductivity", "of": {"temperature_K": 300}, "method": {"name": "the phonons' Boltzmann equation with three-phonon, four-phonon and isotope scattering, and wave-like tunnelling between branches, on forces from r²SCAN", "program": "The DFT code, phono3py 4.13 and FourPhonon 1.3, with our own scripts for the force constants", "known_error": "In our test of r²SCAN near 300 K on 44 crystals that are bonded in three dimensions, it lay typically 13% above single crystals' measured values and 50% above polycrystals', and one in ten was off by a factor of 2."}, "notes": ["The crystal is taken as perfectly ordered, and any mixing of its elements on one kind of site, as in a solid solution, would usually lower the conductivity, and greatly if their masses differ widely.", "The conductivity is a mean over directions, for the perfect lattice as it is at 0 K, whether or not that survives to this temperature.", "The force constants were fitted to the forces in 142 randomly displaced supercells, with Born charges found by perturbation theory with r²SCAN.", "The strongest bonds set the cubic forces' share, which says little of a loosely held atom.", "The carriers' medians are weighted by the heat that each mode carries, and that of the free path needn't be the product of the other two. These medians follow whichever modes still carry the heat, so more scattering can raise them.", "Branches are counted from the lowest at each wavevector.", "The phonons' mesh has 343 wavevectors, and a listed mode's share of the heat is that of all its equivalent wavevectors together. The modes nearest Γ also stand for the longer waves that the mesh misses, so their shares, and those of the lowest frequencies, depend on the mesh.", "Tunnelling between branches is in the conductivity, and is left out of the shares of the heat and of the medians.", "The grains' walls are taken to scatter every phonon. The values by axis within one grain have the bulk crystal's tunnelling.", "An element's sites are numbered in the order in which the structure lists them.", "Wavevectors q are in the reciprocal axes of the conventional cell.", "The vibrations are calculated without spin–orbit coupling, which can shift them with such heavy atoms.", "The remaining notes are on the crystal's structure and ground state.", "The gap in r²SCAN is typically 20 to 30% too narrow, by our tests."], "caution": "The crystal's structure or ground state is in some doubt; see the notes after the results.", "structure": {"cell": {"a": 6.497, "b": 6.488, "c": 7.643, "alpha": 73.1, "beta": 89.69, "gamma": 81.3}, "sites": [["Y", "2i", 0.2651, 0.4768, 0.3869], ["Y", "2i", 0.271, 0.4629, 0.8827], ["Y", "2i", 0.462, 0.9944, 0.2516], ["Bi", "1a", 0, 0, 0], ["Bi", "1b", 0, 0, 0.5], ["O", "2i", 0.0672, 0.6517, 0.6206], ["O", "2i", 0.0741, 0.6708, 0.0366], ["O", "2i", 0.1209, 0.9013, 0.2754], ["O", "2i", 0.2964, 0.0712, 0.5145], ["O", "2i", 0.2996, 0.0759, 0.9517], ["O", "2i", 0.4436, 0.3515, 0.1671], ["O", "2i", 0.4545, 0.3624, 0.6555]], "relaxed_in": "r²SCAN", "starting_structure": "a guess, made by putting other elements into another crystal's structure, and relaxing or resizing it with learned potentials"}, "values": {"conductivity_W_per_m_K": 3.2, "conductivity_by_axis_W_per_m_K": {"a": 3.3, "b": 3.1, "c": 3.5}, "principal_conductivities_W_per_m_K": [2.7, 3.5, 3.6], "isotopically_pure_conductivity_W_per_m_K": 3.2, "conductivity_in_100_nm_grains_W_per_m_K": 2.3, "conductivity_by_axis_within_one_100_nm_grain_W_per_m_K": {"a": 2.2, "b": 2.2, "c": 2.5}, "frequency_below_which_heat_is_carried_in_100_nm_grains_cm-1": {"50%": 63, "90%": 243}, "percent_of_heat_by_the_lowest_three_branches_in_100_nm_grains": 68, "lattice_thermal_diffusivity_mm2_per_s": 1.3, "isochoric_heat_capacity_MJ_per_m3_K": 2.41, "heat_carriers": {"median_free_path_nm": 49, "median_speed_km_per_s": 3.2, "median_lifetime_ps": 13, "percent_of_heat_capacity_that_carries_half_the_heat": 0.35}, "frequency_below_which_heat_is_carried_cm-1": {"50%": 50, "90%": 157}, "percent_of_heat_by_frequency_cm-1": {"0 to 50": 49, "50 to 100": 34, "100 to 150": 6, "150 to 200": 3, "200 to 250": 2, "250 to 300": 1, "300 to 350": 1, "over 350": 4}, "percent_of_heat_by_branch": {"1": 18, "2": 41, "3": 20, "4": 3, "5": 2, "6": 1, "7 to 66": 15}, "modes_that_carry_the_most_heat": [{"branch": 2, "at": "q = (0, 0, 1/7)", "equivalent_wavevectors": 2, "frequency_cm-1": 23, "speed_km_per_s": 3.5, "lifetime_ps": 93, "percent_of_heat": 5.3}, {"branch": 2, "at": "q = (1/7, 1/7, 0)", "equivalent_wavevectors": 2, "frequency_cm-1": 35, "speed_km_per_s": 3.4, "lifetime_ps": 72, "percent_of_heat": 4.3}, {"branch": 3, "at": "q = (1/7, 0, 0)", "equivalent_wavevectors": 2, "frequency_cm-1": 47, "speed_km_per_s": 6.2, "lifetime_ps": 18, "percent_of_heat": 4.0}, {"branch": 3, "at": "q = (0, 0, 1/7)", "equivalent_wavevectors": 2, "frequency_cm-1": 40, "speed_km_per_s": 6.0, "lifetime_ps": 16, "percent_of_heat": 2.7}, {"branch": 2, "at": "q = (1/7, 0, 1/7)", "equivalent_wavevectors": 2, "frequency_cm-1": 36, "speed_km_per_s": 3.4, "lifetime_ps": 52, "percent_of_heat": 2.7}, {"branch": 3, "at": "q = (0, 1/7, 0)", "equivalent_wavevectors": 2, "frequency_cm-1": 47, "speed_km_per_s": 5.9, "lifetime_ps": 14, "percent_of_heat": 2.6}, {"branch": 2, "at": "q = (0, 1/7, 0)", "equivalent_wavevectors": 2, "frequency_cm-1": 27, "speed_km_per_s": 3.4, "lifetime_ps": 37, "percent_of_heat": 2.3}, {"branch": 2, "at": "q = (1/7, 0, 0)", "equivalent_wavevectors": 2, "frequency_cm-1": 25, "speed_km_per_s": 3.5, "lifetime_ps": 29, "percent_of_heat": 2.0}], "heat_capacity_weighted_anharmonic_linewidth_percent_of_frequency": 3.4, "cubic_forces_at_classical_thermal_displacements_percent_of_harmonic": 15, "four_phonon_percent_of_heat_carrying_phonons_scattering": 14, "tunnelling_percent_of_conductivity": 16}, "ground_state": {"method": "r²SCAN", "program": "dft", "energy_above_hull_meV_per_atom": 0, "magnetic_order": "none"}, "notes_on_the_results": {"notes": ["The direction of the lowest principal value lies 31° from the normal to a and c.", "The conductivity would be 17% higher without four-phonon scattering, and unchanged in the relaxation-time approximation.", "Our own correction for the longest sound waves, which phono3py's mesh samples poorly, gives 16% of the conductivity.", "Tunnelling isn't calculated again for the mean values without four-phonon scattering, with one isotope of each element and in grains, but is held at 0.53 W/(m K).", "By the fitted force constants, the lowest optical mode at Γ is 79 cm⁻¹, with 44% of its kinetic energy on Y (37% on Y1), 34% on Bi (21% on Bi1 and 13% on Bi2) and 22% on O (11% on O2); and the lowest mode of the waves that double the cell, at q = (1/2, 1/2, 1/2), is 42 cm⁻¹, with 51% of its kinetic energy on Y (36% on Y1), 36% on O (17% on O2) and 13% on Bi (13% on Bi2).", "A separate calculation of its harmonic spectrum, by frozen waves, found no imaginary mode at its own wavevectors.", "The remaining notes are on the crystal's structure and ground state.", "Learned potentials relaxed some other structures of this formula and put them higher, and DFT didn't calculate them, so one may still be lower."]}, "run_times": {"this_property": ["Drawing of randomly displaced supercells: 5 s on 4 vCPUs (AMD EPYC).", "r²SCAN single point, 122 runs: from 8 s (88 atoms, 4 k-points) to 36 s (110 atoms, 2×2×2 k-mesh) on 16 vCPUs, summing to 34 min.", "r²SCAN single point, 24 runs (66 atoms, 4 k-points): 22 to 33 s each on 4 vCPUs (AMD EPYC), summing to 11 min.", "r²SCAN DFPT permittivity and Born charges with their ground state (22 atoms, 60 k-points, further k-points of its own for the field's response): 56 s on 16 vCPUs (AMD EPYC).", "phono3py and FourPhonon, phonon Boltzmann transport with three-phonon scattering and randomly sampled four-phonon processes, after a fit of force constants to given forces (22 atoms, 343 three-phonon q-points): 19 min on 16 vCPUs (Intel Xeon).", "Together these used 15 vCPU-hours."]}}